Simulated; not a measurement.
{"series": "Wet etching by F⁻, with no further water molecules: Ge(GeH₃)–GeH₃, with H or OH on the centre", "what_changes": "the number of OH groups on the centre", "about": "These values are gathered from the members' own records, and the series may have further members that aren't given here. A pair of members is compared in the methods that have both. The methods disagree on it if two put it in opposite orders, each by more than any stated margin, and it's otherwise too close to tell if one is within that margin. Signs are counted likewise. A percentage is null where the mean size is within the margin. Agreement between methods doesn't show that they're right.", "quantities": [{"quantity": "the free-energy barrier at 25 °C, in kJ/mol, as the largest rise from the separate reactants, their complex or an intermediate", "methods_and_checks": ["Each cluster is a free molecule, whose name gives the bond that breaks after a dash, or as atoms 1 and 2 of its SMILES, and one step's rate isn't a film's etch rate. The functionals' values are def2-TZVPD single points by PySCF 2.15.1, in SMD water unless another continuum is named, on B3LYP-D4's structures, which a learned potential proposed, and with B3LYP-D4's vibrations. Any CCSD(T) is Psi4 1.11's DLPNO, with MP2's correction to the basis limit and ωB97M-V's solvation. The separate reactants are the cluster alone, and the etchant with its waters, each at 1 mol/L but for water, which is pure. Every method's barrier is along the path whose top is the lowest found by ωB97M-V, though it may start from a minimum beside that path, and every method's highest free energy is on that same path, which needn't be the lowest by the other methods. These calculations missed their check against measurements. ωB97M-V's barriers are 13 kJ/mol (17%) off on average for molecules in water, and order 49 of 53 clearly different pairs rightly, but its differences are about as far off as the measured ones are large. Against films' etch rates it's 27 kJ/mol (30%) off for Si, Ge and their compounds, and 44 (54%) too low for metals' oxides. It orders only 24 of 35 clear pairs of films rightly, and wrongly makes nitride faster than silica in dilute HF, and Ge slower than Si in H₂O₂.", "The continuum alone hydrates a small ion too weakly, so with few waters the separate reactants lie too high, by tens of kJ/mol where there are none, and the levels above them are too low. The barrier can still be much higher, with so little water to carry a proton or hydrate the group that leaves."], "members": [{"member": "GeH₂(GeH₃)–GeH₃", "note": "Direct. Its record lists a doubt.", "ωB97M-V": 59.2, "PBE0-D3(BJ)": 68.4, "r²SCAN-D4": 57.2, "LC-ωPBE-D3(BJ)": 84.8, "CCSD(T)": 63.7, "ωB97M-V in C-PCM": 61.6}, {"member": "Ge(GeH₃)(OH)₂–GeH₃", "note": "Associative.", "ωB97M-V": 71.8, "PBE0-D3(BJ)": 68.9, "r²SCAN-D4": 57.1, "LC-ωPBE-D3(BJ)": 79.4, "ωB97M-V in C-PCM": 73.6}], "agreement": {"margin": 4.0, "all methods": {"on_each_member's_sign": {"agree": 2, "disagree": 0}, "on_each_pair's_order": {"agree": 0, "disagree": 1}}, "PBE0-D3(BJ) against ωB97M-V": {"on_each_member's_sign": {"agree": 2, "disagree": 0}, "on_each_pair's_order": {"agree": 0, "disagree": 0, "too_close_to_tell": 1}, "mean_difference": 3.15, "mean_absolute_difference_as_percent_of_the_mean_size": 9.2, "mean_absolute_difference_in_changes_between_members_as_percent_of_their_mean_size": 96.0}, "r²SCAN-D4 against ωB97M-V": {"on_each_member's_sign": {"agree": 2, "disagree": 0}, "on_each_pair's_order": {"agree": 0, "disagree": 0, "too_close_to_tell": 1}, "mean_difference": -8.35, "mean_absolute_difference_as_percent_of_the_mean_size": 12.7, "mean_absolute_difference_in_changes_between_members_as_percent_of_their_mean_size": 100.8}, "LC-ωPBE-D3(BJ) against ωB97M-V": {"on_each_member's_sign": {"agree": 2, "disagree": 0}, "on_each_pair's_order": {"agree": 0, "disagree": 1}, "mean_difference": 16.6, "mean_absolute_difference_as_percent_of_the_mean_size": 25.3, "mean_absolute_difference_in_changes_between_members_as_percent_of_their_mean_size": 142.9}, "ωB97M-V in C-PCM against ωB97M-V": {"on_each_member's_sign": {"agree": 2, "disagree": 0}, "on_each_pair's_order": {"agree": 1, "disagree": 0}, "mean_difference": 2.1, "mean_absolute_difference_as_percent_of_the_mean_size": 3.2, "mean_absolute_difference_in_changes_between_members_as_percent_of_their_mean_size": 4.8}}}, {"quantity": "the path's highest free energy above the separate reactants at 25 °C, in kJ/mol", "methods_and_checks": ["Each cluster is a free molecule, whose name gives the bond that breaks after a dash, or as atoms 1 and 2 of its SMILES, and one step's rate isn't a film's etch rate. The functionals' values are def2-TZVPD single points by PySCF 2.15.1, in SMD water unless another continuum is named, on B3LYP-D4's structures, which a learned potential proposed, and with B3LYP-D4's vibrations. Any CCSD(T) is Psi4 1.11's DLPNO, with MP2's correction to the basis limit and ωB97M-V's solvation. The separate reactants are the cluster alone, and the etchant with its waters, each at 1 mol/L but for water, which is pure. Every method's barrier is along the path whose top is the lowest found by ωB97M-V, though it may start from a minimum beside that path, and every method's highest free energy is on that same path, which needn't be the lowest by the other methods. These calculations missed their check against measurements. ωB97M-V's barriers are 13 kJ/mol (17%) off on average for molecules in water, and order 49 of 53 clearly different pairs rightly, but its differences are about as far off as the measured ones are large. Against films' etch rates it's 27 kJ/mol (30%) off for Si, Ge and their compounds, and 44 (54%) too low for metals' oxides. It orders only 24 of 35 clear pairs of films rightly, and wrongly makes nitride faster than silica in dilute HF, and Ge slower than Si in H₂O₂.", "The continuum alone hydrates a small ion too weakly, so with few waters the separate reactants lie too high, by tens of kJ/mol where there are none, and the levels above them are too low. The barrier can still be much higher, with so little water to carry a proton or hydrate the group that leaves."], "members": [{"member": "GeH₂(GeH₃)–GeH₃", "ωB97M-V": 59.2, "PBE0-D3(BJ)": 68.4, "r²SCAN-D4": 57.2, "LC-ωPBE-D3(BJ)": 84.8, "CCSD(T)": 63.7, "ωB97M-V in C-PCM": 61.6}, {"member": "Ge(GeH₃)(OH)₂–GeH₃", "ωB97M-V": 46.4, "PBE0-D3(BJ)": 42.9, "r²SCAN-D4": 22.7, "LC-ωPBE-D3(BJ)": 59.1, "ωB97M-V in C-PCM": 41.5}], "agreement": {"margin": 4.0, "all methods": {"on_each_member's_sign": {"agree": 2, "disagree": 0}, "on_each_pair's_order": {"agree": 1, "disagree": 0}}, "PBE0-D3(BJ) against ωB97M-V": {"on_each_member's_sign": {"agree": 2, "disagree": 0}, "on_each_pair's_order": {"agree": 1, "disagree": 0}, "mean_difference": 2.85, "mean_absolute_difference_as_percent_of_the_mean_size": 12.0, "mean_absolute_difference_in_changes_between_members_as_percent_of_their_mean_size": 99.2}, "r²SCAN-D4 against ωB97M-V": {"on_each_member's_sign": {"agree": 2, "disagree": 0}, "on_each_pair's_order": {"agree": 1, "disagree": 0}, "mean_difference": -12.8, "mean_absolute_difference_as_percent_of_the_mean_size": 24.3, "mean_absolute_difference_in_changes_between_members_as_percent_of_their_mean_size": 169.5}, "LC-ωPBE-D3(BJ) against ωB97M-V": {"on_each_member's_sign": {"agree": 2, "disagree": 0}, "on_each_pair's_order": {"agree": 1, "disagree": 0}, "mean_difference": 19.1, "mean_absolute_difference_as_percent_of_the_mean_size": 36.3, "mean_absolute_difference_in_changes_between_members_as_percent_of_their_mean_size": 100.8}, "ωB97M-V in C-PCM against ωB97M-V": {"on_each_member's_sign": {"agree": 2, "disagree": 0}, "on_each_pair's_order": {"agree": 1, "disagree": 0}, "mean_difference": -1.25, "mean_absolute_difference_as_percent_of_the_mean_size": 6.9, "mean_absolute_difference_in_changes_between_members_as_percent_of_their_mean_size": 57.0}}}]}